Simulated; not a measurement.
{"property": "nucleation of a metal on a surface: a small cluster, flat against heaped", "metal": "Mo", "atoms": 4, "substrate": "Ta(110)", "series": ["Mo clusters on Ta(110), by the number of atoms", "Clusters of 4 atoms on Ta(110), by the metal", "Clusters of 4 Mo atoms, by the substrate"], "slab": "The slab was cut from the bulk crystal, and its lowest 48 atoms are held. Its cell has 96 atoms.", "method": "Plane-wave PAW DFT, with a dipole correction, a 3×3 k-mesh and 0.15 eV of Gaussian smearing, from which the energies are extrapolated to none. r²SCAN+rVV10 (cutoff 450 eV) chose the structures. RPBE (420 eV) and PBEsol (420 eV) relaxed those again wherever they give a value, with no wider search. Each of these has its own lattice constant. In the DFT code each final energy had a search for lower electronic states with collinear spins, which doesn't try every magnetic order. There is no spin–orbit, zero-point or thermal term, and no vibrations were calculated. The free atom is in each method's lowest state, which needn't be the real atom's.", "search": "The learned potentials PET-MAD-S v1.6.0 and PET-OMat-S v1.0.0 (with D3) relaxed 216 random, grown and altered starts, and any that split or came within 4.3 Å of its periodic image was dropped. r²SCAN+rVV10 at 450 eV on a 2×2 k-mesh shifted off Γ began to relax 8 of their low structures, and went on with 3, of which 3 had the full settings. A potential also chose some of the relaxations' steps, but every structure here ends on DFT's own forces (at most 0.06 eV/Å, or 0.08 in the other relaxed methods).", "definitions": "A cluster is heaped if an atom sits on top of others, or stands over 1.2 Å above one and clearly further from the slab, so an upright one counts. Any other is called flat, and can be tilted, puckered or even three-dimensional. Either may be a saddle. One under which a bond of the slab has parted counts apart, as reacted. Reactions, alloying and defects weren't searched for. But for their difference, the energies are of the lower of flat and heaped, and a positive binding is a gain.", "known_errors": "This method missed our own marks against measurements. In r²SCAN+rVV10, dimers' binding on metals had a median error of 47% (0.09 eV; always guessing the measured median gives 34%), too strong in 6 of 14, with the right sign in 10 of 11 changes over 0.1 eV. Lone atoms' binding, nearly all on metals, had a median error of 26% (0.53 eV; always guessing the measured median gives 15%), too strong in 21 of 26, with the right sign in 48 of 62 changes over 0.1 eV. Whether the flat cluster of six is the lower gave the observed wetting in 50 of 59 pairs, and wrongly said 'wets' in 9 and 'does not wet' in 0, while guessing that metals alone are wetted gets 50. No nitride, silica or passivated face was among these. A search of twice the effort from another seed, on 25 random pairs of this sort, ended over 0.1 eV lower for 8 of 129 structures and as much higher for 1 (by at most 1.2 eV, or 11% of that one's binding against free atoms). It found 6 forms that the first hadn't, and missed 3. With a denser mesh (and a metal one layer thicker) or a wider sheet, the binding per atom of 12 clusters of four against free atoms moved by at most 0.09 eV (2%). Heaped less flat moved by at most 0.11 eV (10% of its mean size), but for one case whose new search missed the lowest heap, by 2.0 eV.", "energies_eV": {"heaped less flat, for the whole cluster (positive if flat is lower)": {"r²SCAN+rVV10": 2.14, "RPBE": 1.88, "PBEsol": 2.04}, "binding per atom, against lone adatoms": {"r²SCAN+rVV10": 0.49, "RPBE": 0.44, "PBEsol": 0.58}, "binding of the last atom, against a lone adatom": {"r²SCAN+rVV10": 0.86, "RPBE": 0.8, "PBEsol": 1.03}, "energy per atom over the bulk metal": {"r²SCAN+rVV10": 0.65, "RPBE": 0.51, "PBEsol": 0.71}, "binding per atom, against free atoms": {"r²SCAN+rVV10": 5.34, "RPBE": 5.14, "PBEsol": 6.41}, "binding against two clusters, of 2 and 2 atoms": {"r²SCAN+rVV10": 1.03, "RPBE": 0.86, "PBEsol": 1.19}}, "agreement_on_the_sign": {"heaped less flat, for the whole cluster (positive if flat is lower)": "all 3 methods agree", "binding per atom, against lone adatoms": "all 3 methods agree"}, "structures_in_r²SCAN+rVV10": {"surface_cell_ang": [[11.41, -8.07], [7.61, 10.76]], "flat": {"shape": "planar", "raised_atoms": 0, "distances_between_neighbours_ang": [2.51, 2.51, 2.52, 2.52, 2.91], "each_atom's_nearest_in_the_slab_ang": ["Ta 2.60, Ta 2.60", "Ta 2.55, Ta 2.73", "Ta 2.55, Ta 2.73", "Ta 2.60, Ta 2.60"], "heights_over_the_clean_slab's_highest_atom_but_H_ang": [2.08, 1.99, 1.99, 2.08], "largest_move_of_a_slab_atom_but_H_ang": 0.1, "bader_charge_e": -1.2, "atoms'_Hirshfeld_moments_muB": [0.0, 0.0, 0.0, 0.0], "moment_of_the_cell_muB": 0.0, "work_function_eV": 4.42, "binding_within_the_cluster_lifted_off_and_frozen_eV": 6.59, "binding_of_that_frozen_cluster_to_the_slab_eV": 14.76, "distance_to_its_periodic_image_ang": 9.9, "atoms_from_its_middle_ang": ["Mo -1.67 1.18 0.05", "Mo 0.84 1.19 -0.05", "Mo -0.84 -1.19 -0.05", "Mo 1.67 -1.18 0.05"], "nearest_slab_atoms_ang": ["Ta 0.00 0.00 -2.14", "Ta -0.98 2.69 -1.95", "Ta 0.98 -2.69 -1.95", "Ta -2.86 0.03 -1.95", "Ta 2.86 -0.03 -1.95", "Ta 1.92 2.71 -2.04", "Ta -1.92 -2.71 -2.04", "Ta -3.86 2.73 -2.00", "Ta 3.87 -2.73 -2.00"]}, "heaped": {"shape": "three-dimensional", "raised_atoms": 1, "distances_between_neighbours_ang": [2.28, 2.34, 2.34, 2.89, 2.89, 3.02], "each_atom's_nearest_in_the_slab_ang": ["Ta 2.65, Ta 2.65, Ta 2.82", "Ta 2.52, Ta 2.67, Ta 2.77", "Ta 2.52, Ta 2.67, Ta 2.77", "Ta 3.78"], "heights_over_the_clean_slab's_highest_atom_but_H_ang": [2.07, 1.89, 1.89, 3.54], "largest_move_of_a_slab_atom_but_H_ang": 0.12, "bader_charge_e": -0.81, "atoms'_Hirshfeld_moments_muB": [0.0, 0.0, 0.0, 0.0], "moment_of_the_cell_muB": 0.0, "work_function_eV": 4.36, "binding_within_the_cluster_lifted_off_and_frozen_eV": 5.58, "binding_of_that_frozen_cluster_to_the_slab_eV": 13.63, "distance_to_its_periodic_image_ang": 10.2, "atoms_from_its_middle_ang": ["Mo 1.36 -0.96 -0.28", "Mo -1.52 -0.77 -0.46", "Mo 0.22 1.69 -0.46", "Mo -0.07 0.05 1.19"], "nearest_slab_atoms_ang": ["Ta -0.86 0.61 -2.46", "Ta 0.08 -2.13 -2.27", "Ta 2.03 0.64 -2.27", "Ta -2.84 -2.13 -2.34", "Ta 1.06 3.39 -2.34", "Ta 2.99 -2.11 -2.27", "Ta -1.86 3.32 -2.29", "Ta -3.75 0.65 -2.29"]}}, "lone_adatom": {"binding_against_the_free_atom_eV": {"r²SCAN+rVV10": 4.85, "RPBE": 4.7, "PBEsol": 5.83}, "in_r²SCAN+rVV10": {"each_atom's_nearest_in_the_slab_ang": ["Ta 2.46, Ta 2.46, Ta 2.80, Ta 2.80"], "heights_over_the_clean_slab's_highest_atom_but_H_ang": [1.67], "largest_move_of_a_slab_atom_but_H_ang": 0.11, "bader_charge_e": -0.53, "atoms'_Hirshfeld_moments_muB": [0.0], "moment_of_the_cell_muB": 0.0, "work_function_eV": 4.74}}, "free_atom's_unpaired_electrons": {"r²SCAN+rVV10": 6.0, "RPBE": 6.0, "PBEsol": 6.0}, "bulk_metal_cohesive_energy_eV": {"r²SCAN+rVV10": 5.99, "RPBE": 5.65, "PBEsol": 7.12}, "clean_slab_in_r²SCAN+rVV10": {"work_function_eV": 4.99}, "other_runs": "Those of the lone adatom, the clean slab and the other references are in this pair's record of two atoms, and each smaller cluster's in its own.", "run_times": ["search for a cluster's structures on the learned potential PET-MAD-S v1.6.0 (100 atoms): 315 s on 8 vCPUs (Intel Xeon).", "search for a cluster's structures on the learned potential PET-OMat-S v1.0.0 (100 atoms): 503 s on 8 vCPUs (AMD EPYC).", "r²SCAN+rVV10 points of a first look at a cluster (first steps chosen on PET-MAD-S v1.6.0, corrected to them), in the DFT code, 6 runs (100 atoms): 344 to 416 s each on 32 vCPUs (AMD EPYC).", "r²SCAN+rVV10 points of a first look at a cluster (first steps chosen on PET-OMat-S v1.0.0, corrected to them), in the DFT code, 2 runs (100 atoms): 346 to 415 s each on 32 vCPUs (AMD EPYC).", "r²SCAN+rVV10 points that relax a cluster (first steps chosen on PET-MAD-S v1.6.0, corrected to them), in the DFT code, 2 runs (100 atoms): 527 to 1,370 s each on 8 vCPUs (AMD EPYC).", "r²SCAN+rVV10 points that relax a cluster, with the search for lower states (first steps chosen on PET-MAD-S v1.6.0, corrected to them), in the DFT code, 3 runs (100 atoms): 1,155 to 1,950 s each on 32 vCPUs (AMD EPYC).", "RPBE points that relax a cluster, with the search for lower states (first steps chosen on PET-MAD-S v1.6.0, corrected to them), in the DFT code, 2 runs (100 atoms): 349 to 723 s each on 32 vCPUs (AMD EPYC).", "PBEsol points that relax a cluster, with the search for lower states (first steps chosen on PET-MAD-S v1.6.0, corrected to them), in the DFT code, 2 runs (100 atoms): 371 to 486 s each on 32 vCPUs (AMD EPYC).", "r²SCAN+rVV10 single points of a cluster lifted off its slab, with the search for lower states, in the DFT code, 2 runs (4 atoms): 169 to 366 s each on 8 vCPUs (AMD EPYC)."]}